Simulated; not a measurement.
{"formula": "ScTa6Cl18", "space_group": "R-3", "property": "effective masses", "method": {"name": "r²SCAN without spin–orbit coupling or phonons, as the bare bands' conductivity masses, averaged over each edge's carriers at 300 K", "program": "The DFT code and BoltzTraP2 26.3.1"}, "notes": ["A carrier's mass is the harmonic mean over directions.", "The distance to the next band is the least at one k-point, among the states within 0.1 eV of the edge.", "The moments are held in their order, which a real crystal may have lost at 300 K. Another order, even of nearly the same energy, can halve or double a heavy mass.", "Values are capped at 50 mₑ. A heavier mass is only rough, and the interpolation's noise can make it far too light.", "The remaining notes are on the crystal's structure and ground state.", "r²SCAN can choose the wrong magnetic order, or give one to a crystal that really has none."], "caution": "Some of these results are doubtful; see the notes after them.", "structure": {"cell": {"a": 9.303, "c": 25.008}, "sites": [["Sc", "3a", 0, 0, 0], ["Ta", "18f", 0.0471, 0.1994, 0.5476], ["Cl", "18f", 0.0173, 0.2292, 0.9422], ["Cl", "18f", 0.0479, 0.2525, 0.1677], ["Cl", "18f", 0.0547, 0.2344, 0.3888]], "relaxed_in": "r²SCAN", "starting_structure": "a guess, made by putting other elements into another crystal's structure, and relaxing or resizing it with learned potentials"}, "values": {"electron_mass_mₑ": "over 50", "electron_masses_by_direction_mₑ": {"in the ab plane": "over 50", "along c": "over 50"}, "electron_density_of_states_mass_mₑ": 12, "effective_density_of_conduction_states_at_300_K_per_cm3": 1.1e+21, "distance_to_the_next_conduction_band_of_its_spin_eV": 1.14, "hole_mass_mₑ": "over 50", "hole_masses_by_direction_mₑ": {"in the ab plane": "over 50", "along c": "over 50"}, "hole_density_of_states_mass_mₑ": 10, "effective_density_of_valence_states_at_300_K_per_cm3": 8e+20, "distance_to_the_next_valence_band_of_its_spin_eV": 1.18}, "ground_state": {"method": "r²SCAN", "program": "dft", "energy_above_hull_meV_per_atom": 0, "magnetic_order": "antiferromagnetic"}, "notes_on_the_results": {"notes": ["Electrons: 67 mₑ in the ab plane and 700 along c, with a harmonic mean of 95. Their density-of-states mass, with all bands and valleys, is 12.1 mₑ. At the edge's own wavevector, the next band of its spin lies 1.20 eV higher. Among the states within 0.1 eV of the edge, that vertical distance falls to about 1.14 eV.", "Holes: 80 mₑ in the ab plane and 620 along c, with a harmonic mean of 110. Their density-of-states mass, with all bands and valleys, is 10.0 mₑ. At the edge's own wavevector, the next band of its spin lies 1.22 eV lower. Among the states within 0.1 eV of the edge, that vertical distance falls to about 1.18 eV.", "The gap of these bands, 0.28 eV, is well under HSE06's, 0.69, so their edges may be other states than the real ones, or have other shapes.", "The magnetic cell is twice as large as the crystal's primitive cell. That folds the bands, so the next band can be the same one, brought from another wavevector.", "The remaining notes are on the crystal's structure and ground state.", "Each spin is spread over several atoms or lies between them. The spin density's absolute value adds up to 1.15 μB per formula unit, and the moments within atomic spheres, without their signs, to 0.57. The state that counts as parallel spins has a net moment of 1.00 μB per formula unit.", "The ground state's band edges weren't searched for again with spin–orbit coupling, so its gap with that may be too wide.", "In r²SCAN, a gap as narrow as this crystal's is often half the real one, or less."], "on_the_method": {"known_error": "We have no test on magnets or on bands as narrow as its electrons' and holes', whose masses depend strongly on the functional, and whose real carriers often hop as small polarons."}}, "run_times": {"this_property": ["r²SCAN single point with band energies, 4 runs (50 atoms, 32 k-points, spin-polarised): from 88 s (bands at 9 k-points) to 18 min (bands at 320 k-points) on 16 vCPUs (Intel Xeon), summing to 40 min.", "r²SCAN single point with band energies (50 atoms, 32 k-points, bands at 1 k-point, spin-polarised): 1.9 min on 4 vCPUs (Intel Xeon).", "BoltzTraP2, band interpolation and Boltzmann transport (50 atoms, 4 bands, 9 irreducible k-points): 3 s on 4 vCPUs (Intel Xeon).", "Together these used 11 vCPU-hours."]}}